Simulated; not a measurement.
{"series": "Reactions of ZrHCl3 in the gas: exchange at Zr–Cl", "what_changes": "the other molecule", "about": "These values are gathered from the members' own records, and the series may have further members that aren't given here. A pair of members is compared in the methods that have both. The methods disagree on it if two put it in opposite orders, each by more than any stated margin, and it's otherwise too close to tell if one is within that margin. Signs are counted likewise. A percentage is null where the mean size is within the margin. Agreement between methods doesn't show that they're right.", "quantities": [{"quantity": "the reaction's enthalpy at 298 K, in kJ/mol", "methods_and_checks": ["Single points in def2-TZVPD in PySCF, on ωB97X-D3(BJ) structures (or in a few cases ωB97X-V's) that the learned potential OrbMol-v2 proposed, with harmonic thermal terms. Each is one reaction of free molecules in the gas, which was listed by rule, and the pair may react faster in another way. Against measurements on small molecules, ωB97M-V missed three of our five marks. Its reaction enthalpies are off by 7 kJ/mol on average (8%) in 27 cases with no transition metal, which passed, and by 20 (24%) in 14 with one, which missed. Its 16 rates of abstraction are off threefold on average, which passed. Its 12 other rates are off twentyfold, and their changes between like cases by 106%, which missed. The worst are its only two of transition metals: Ti(NMe2)4 with NH3 is ten million times too slow, for no known reason, and Fe(CO)4 with H2, which changes spin, 20,000 times too fast. Its 20 activation energies are off by 7 kJ/mol (42%), which missed. In that order CCSD(T), which lacks that Ti case, is off by 6%, 16%, elevenfold, eightfold and 21%. Four more cases have no calculated rate. Nearly all the rates are of silanes and germanes, and none is of Mo, W, Ru, Rh or Ir, nor of an exchange between centres, a silylation, an addition to an oxo or a transfer of O."], "members": [{"member": "ZrHCl3 + AlH3 → ZrH2Cl2 + AlH2Cl", "note": "Its own record has doubts.", "ωB97M-V": 45.1, "PW6B95-D3(BJ)": 50.0, "PBE0-D3(BJ)": 50.1, "r²SCAN-D4": 51.6}, {"member": "ZrHCl3 + BH3 → ZrH2Cl2 + BH2Cl", "note": "Its own record has doubts.", "ωB97M-V": 109.4, "PW6B95-D3(BJ)": 111.7, "PBE0-D3(BJ)": 110.4, "r²SCAN-D4": 115.7}, {"member": "ZrHCl3 + H2 → ZrH2Cl2 + HCl", "ωB97M-V": 195.9, "PW6B95-D3(BJ)": 203.4, "PBE0-D3(BJ)": 199.7, "r²SCAN-D4": 210.7}, {"member": "ZrHCl3 + SiH4 → ZrH2Cl2 + SiH3Cl", "ωB97M-V": 121.4, "PW6B95-D3(BJ)": 127.3, "PBE0-D3(BJ)": 126.5, "r²SCAN-D4": 131.8}], "agreement": {"margin": 4.0, "all methods": {"on_each_member's_sign": {"agree": 4, "disagree": 0}, "on_each_pair's_order": {"agree": 6, "disagree": 0}}, "PW6B95-D3(BJ) against ωB97M-V": {"on_each_member's_sign": {"agree": 4, "disagree": 0}, "on_each_pair's_order": {"agree": 6, "disagree": 0}, "mean_difference": 5.15, "mean_absolute_difference_as_percent_of_the_mean_size": 4.4, "mean_absolute_difference_in_changes_between_members_as_percent_of_their_mean_size": 3.6}, "PBE0-D3(BJ) against ωB97M-V": {"on_each_member's_sign": {"agree": 4, "disagree": 0}, "on_each_pair's_order": {"agree": 6, "disagree": 0}, "mean_difference": 3.72, "mean_absolute_difference_as_percent_of_the_mean_size": 3.2, "mean_absolute_difference_in_changes_between_members_as_percent_of_their_mean_size": 2.9}, "r²SCAN-D4 against ωB97M-V": {"on_each_member's_sign": {"agree": 4, "disagree": 0}, "on_each_pair's_order": {"agree": 6, "disagree": 0}, "mean_difference": 9.5, "mean_absolute_difference_as_percent_of_the_mean_size": 8.1, "mean_absolute_difference_in_changes_between_members_as_percent_of_their_mean_size": 6.3}}}]}